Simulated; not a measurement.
{"formula": "LiPd(IO3)4", "space_group": "P-1", "property": "effective masses", "method": {"name": "r²SCAN+rVV10 without spin–orbit coupling or phonons, as the bare bands' conductivity masses, averaged over each edge's carriers at 300 K", "program": "The DFT code and BoltzTraP2 26.3.1"}, "notes": ["A carrier's mass is the harmonic mean over directions.", "The distance to the next band is the least at one k-point, among the states within 0.1 eV of the edge.", "Spin–orbit coupling on its heavy atoms can change the masses markedly.", "The moments are held in their order, which a real crystal may have lost at 300 K. Another order, even of nearly the same energy, can halve or double a heavy mass.", "Values are capped at 50 mₑ. A heavier mass is only rough, and the interpolation's noise can make it far too light.", "The remaining notes are on the crystal's structure and ground state.", "Without a U, the gap in r²SCAN+rVV10 of a compound with moments on an open d shell can be several times too narrow.", "r²SCAN+rVV10 can choose the wrong magnetic order, or give one to a crystal that really has none."], "caution": "Some of these results are doubtful; see the notes after them.", "structure": {"cell": {"a": 4.873, "b": 6.223, "c": 8.301, "alpha": 89.89, "beta": 89.63, "gamma": 90.73}, "sites": [["Li", "1a", 0, 0, 0], ["Pd", "1c", 0, 0.5, 0], ["I", "2i", 0.0207, 0.7513, 0.6562], ["I", "2i", 0.477, 0.7571, 0.2628], ["O", "2i", 0.1477, 0.7483, 0.8693], ["O", "2i", 0.2412, -0.0215, 0.5979], ["O", "2i", 0.2461, 0.5426, 0.5849], ["O", "2i", 0.2682, 0.2447, 0.8969], ["O", "2i", 0.2599, 0.5244, 0.1877], ["O", "2i", 0.263, 0.969, 0.1885]], "relaxed_in": "r²SCAN+rVV10", "starting_structure": "a guess, made by putting other elements into another crystal's structure, and relaxing or resizing it with learned potentials"}, "values": {"electron_mass_mₑ": 4.1, "electron_masses_by_direction_mₑ": {"at 23° from [110]": 2.6, "at 24° from [1−11]": 4.3, "at 19° from [10−1]": 10}, "electron_mass_within_layers_mₑ": 3.4, "electron_density_of_states_mass_mₑ": 4.0, "effective_density_of_conduction_states_at_300_K_per_cm3": 2e+20, "distance_to_the_next_conduction_band_of_its_spin_eV": 0.1, "hole_mass_mₑ": 34, "hole_masses_by_direction_mₑ": {"along [1−10]": 18, "at 15° from [111]": 40, "at 11° from [11−1]": "over 50"}, "hole_mass_within_layers_mₑ": 26, "hole_density_of_states_mass_mₑ": 12, "effective_density_of_valence_states_at_300_K_per_cm3": 1.1e+21, "distance_to_the_next_valence_band_of_its_spin_eV": 0.63}, "ground_state": {"method": "r²SCAN+rVV10", "program": "dft", "energy_above_hull_meV_per_atom": 2, "magnetic_order": "antiferromagnetic"}, "notes_on_the_results": {"notes": ["Holes: 17.6 mₑ along [1−10], 40.1 at 15° from [111] and 140 at 11° from [11−1], with a harmonic mean of 33.8. Within the layers the mass runs from 17.6 mₑ along [1−10] to 54 at 14° from [110], with a harmonic mean of 26.5, or 26.0 with the heavier counted as 50. Their density-of-states mass, with all bands and valleys, is 12.3 mₑ. At the edge's own wavevector, the next band of its spin lies 0.89 eV lower. Among the states within 0.1 eV of the edge, that vertical distance falls to about 0.63 eV.", "The gap of these bands, 1.09 eV, is well under HSE06's, 2.36, so their edges may be other states than the real ones, or have other shapes.", "The magnetic cell is twice as large as the crystal's primitive cell. That folds the bands, so the next band can be the same one, brought from another wavevector.", "The remaining notes are on the crystal's structure and ground state.", "The crystal's relaxation moved far from the starting structure."], "on_the_method": {"known_error": "We have no test on magnets or on bands as narrow as its electrons' and holes', whose masses depend strongly on the functional, and whose real carriers often hop as small polarons."}}, "run_times": {"this_property": ["r²SCAN+rVV10 single point with band energies, 5 runs (36 atoms, 84 k-points, spin-polarised): from 39 s (bands at 61 k-points) to 4.3 min (bands at 320 k-points) on 16 vCPUs (AMD EPYC), summing to 11 min.", "BoltzTraP2, band interpolation and Boltzmann transport (36 atoms, 8 bands, 387 irreducible k-points): 6 s on 4 vCPUs (Intel Xeon).", "Together these used 3.0 vCPU-hours."]}}